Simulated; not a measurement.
{"formula": "RaCe2MnS5", "space_group": "I4/mcm", "property": "band gap", "method": {"name": "HSE06, without phonons or spin–orbit coupling", "program": "dft", "known_error": "In our tests on 44 magnetic insulators of 3d metals, HSE06 missed the measured gap, mostly an edge of absorption, by 0.7 eV on average, and was usually too wide."}, "notes": ["The least direct gap is taken within one spin.", "HSE06 can hold up moments and open a false gap in a compound that is really a metal, as many with one d electron or a mixed valence are.", "Spin–orbit coupling, which is left out, splits a partly filled f shell, and may change this gap markedly.", "Coordinates of k are in the reciprocal axes of the conventional cell.", "The remaining notes are on the crystal's structure and ground state.", "Nearly all the compounds of Ra from which the hull is built are copies of like elements' compounds, so a missing competing phase is likelier than usual.", "r²SCAN leaves the 4f electron of trivalent Ce at the Fermi level, which can make an insulator a metal. A partly filled 4f shell has several states in r²SCAN, and a calculation can end in one that is up to 0.1 eV per atom above the lowest.", "r²SCAN can choose the wrong magnetic order, or give one to a crystal that really has none."], "caution": "The crystal's structure or ground state is in some doubt; see the notes after the results.", "structure": {"cell": {"a": 7.991, "c": 13.861}, "sites": [["Ra", "4a", 0, 0, 0.25], ["Ce", "8h", 0.1628, 0.6628, 0], ["Mn", "4b", 0, 0.5, 0.25], ["S", "4c", 0, 0, 0], ["S", "16l", 0.1495, 0.6495, 0.3671]], "relaxed_in": "r²SCAN", "starting_structure": "a guess, made by putting other elements into another crystal's structure, with its cell estimated from like compounds, by learned potentials and a fit to DFT's volumes"}, "values": {"band_gap_eV": 2.19, "gap_type": "indirect", "valence_top_at": "Γ", "conduction_bottom_at": "zone-boundary point k = (0, 0, 1)", "least_direct_gap_eV": 2.3, "least_direct_gap_at": "zone-boundary point k = (0, 0, 1)", "band_gap_with_spin_orbit_eV": null}, "ground_state": {"method": "r²SCAN", "program": "dft", "energy_above_hull_meV_per_atom": 0, "band_gap_eV": 0.58, "band_gap_with_spin_orbit_eV": 0.55, "magnetic_order": "ferrimagnetic", "kind_of_order_is_decided_in_this_method": false}, "notes_on_the_results": {"notes": ["Both edges belong to the majority spin.", "HSE06 with spin–orbit coupling isn't set up here for magnets. The change that the coupling makes in r²SCAN would leave a gap of 2.16 eV, but what it does to this partly filled shell there needn't hold in HSE06.", "The remaining notes are on the crystal's structure and ground state.", "The magnetic order is undecided, since the lowest states are too close to rank with confidence.", "A distortion to a lower symmetry strains the crystal by up to 0.2% and shifts atoms by up to 0.06 Å, which is averaged out in the structure that is given."]}, "run_times": {"this_property": ["HSE06 single point with band energies (18 atoms, 16 k-points, bands at 5 k-points, spin-polarised): 38 min on 32 vCPUs (Intel Xeon)."]}}